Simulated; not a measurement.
{"reaction": "WBr5 + SiCl3 → WBr4 + SiBrCl3", "what": "Abstraction in the gas: SiCl3 takes Br from W.", "about": "One reaction of two uncharged molecules in the gas. The first is a precursor for atomic layer or chemical vapour deposition, a fragment of one or the product of its earlier exchanges, and the other a co-reactant, etchant, by-product or radical that it may meet. Such reactions run where doses overlap, and are only analogues of those on a surface. The reaction was listed by rule, so the same pair may react faster in another way, and its molecules may never have been made. Each is taken as a monomer, though some, such as BH3 and many of Al's, dimerise. Formulas show which atoms are joined, and no multiple bonds.", "method": {"program": "PySCF 2.15.1, in Gaussian basis sets with density fitting. Elements beyond Kr have scalar-relativistic core potentials, and lighter ones no relativity.", "search": "The learned potential OrbMol-v2 searched each molecule's shapes, conformers and spins. It sought the path from random guesses with the bonds half made, and by drawing the free molecules together, and followed each saddle down on both sides. Isomers of one complex are taken to interconvert freely.", "structures": "The lowest few forms of each molecule and the lowest path's saddles were relaxed in ωB97X-D3(BJ), in def2-TZVP with def2-SVP on C and H. So were that path's intermediates, and the reactants' complex and the deepest one where the potential binds them by over 34 kJ/mol, in one whole spin. That functional also gave the harmonic vibrations (by finite differences), the dipoles, the Mayer bond orders and the Hirshfeld charges, whose free atoms are spherical, spin-restricted Hartree–Fock ones.", "energies": "Single points on those structures in def2-TZVPD, with no counterpoise correction. ωB97M-V is the main method, and each molecule has the spin that is lowest in it. Open shells are unrestricted, and so is a singlet saddle, pair's complex or molecule with a partly filled d shell, where ωB97X-D3(BJ) finds that lower. Those states were tested for stability only in that functional, from which the others start. The d⁰ molecules of Cr, Ru and Os were tested too, unless a doubt says otherwise, but are taken as open shells only where all four functionals prefer that by 8 kJ/mol or more, since exact exchange favours it. Other singlet molecules are restricted and untested. r²SCAN has no exact exchange, and usually puts barriers too low. Spin–orbit coupling is left out, but for the levels of free O, OH and halogen atoms, which are from separate first-order PBE0 runs in our DFT code.", "CCSD(T)": "On restricted Hartree–Fock orbitals with a frozen core, in def2-TZVPP, plus MP2's change on going to def2-QZVPP. It isn't extrapolated to a complete basis. Transition metals' outer s and p shells, and the d shells of Ga to Br and In to I, are correlated in these valence bases with no counterpoise correction, which overbinds their saddles and complexes (by up to 26 kJ/mol, or 39%, in a few tests in MP2).", "thermal_terms": "Ideal gases at 1 bar, of rigid rotors with unscaled harmonic vibrations, each in one conformer. The entropy of modes under about 100 cm⁻¹ is damped by Grimme's formula. All the methods share these terms.", "rates": "Transition-state theory from the free reactants over each saddle, with Eckart's tunnelling. That is in series with their meeting, as hard spheres 5 Å across, and with the products' parting, by detailed balance with such a meeting (or for a single product, with its falling apart at kT/h). They're forward rates, in the limit of high pressure, with any complex in a steady state. An error of 10 kJ/mol changes one eightfold at 300 °C. The shared entropies' error can be tenfold too, and isn't in the spread."}, "known_errors": ["Against measurements on small molecules, ωB97M-V missed three of our five marks. Its reaction enthalpies are off by 7 kJ/mol on average (8%) in 27 cases with no transition metal, which passed, and by 20 (24%) in 14 with one, which missed. Its 16 rates of abstraction are off threefold on average, which passed. Its 12 other rates are off twentyfold, and their changes between like cases by 106%, which missed. The worst are its only two of transition metals: Ti(NMe2)4 with NH3 is ten million times too slow, for no known reason, and Fe(CO)4 with H2, which changes spin, 20,000 times too fast. Its 20 activation energies are off by 7 kJ/mol (42%), which missed. In that order CCSD(T), which lacks that Ti case, is off by 6%, 16%, elevenfold, eightfold and 21%. Four more cases have no calculated rate. Nearly all the rates are of silanes and germanes, and none is of Mo, W, Ru, Rh or Ir, nor of an exchange between centres, a silylation, an addition to an oxo or a transfer of O.", "In 47 random cases with a rate, most of them small, a separate search from other random starts gave one over ten times higher in 1 (2%), by 300,000 times, and over ten times lower in 2.", "DFT refines only the potential's lowest saddle for a stage, unless that fails. "], "molecules": {"WBr5": {"spin": "doublet", "reacting_bonds": ["W–Br 2.39 Å, order 1.20"], "charges_e": ["W +0.39"], "dipole_D": 1.19, "symmetry_number": 2}, "SiCl3": {"spin": "doublet", "dipole_D": 0.59, "symmetry_number": 3}, "WBr4": {"spin": "triplet", "other_spins_over_it_kJ_mol": {"singlet, as one determinant that mixes spins (⟨S²⟩ is 1.00 in ωB97M-V), so the pure spin's gap can be twice this": {"ωB97M-V": 30.9, "PW6B95-D3(BJ)": 29.7, "PBE0-D3(BJ)": 32.6, "r²SCAN-D4": 38.9}}, "charges_e": ["W +0.36"], "dipole_D": 0.01, "symmetry_number": 12}, "SiBrCl3": {"spin": "singlet", "reacting_bonds": ["Si–Br 2.18 Å, order 1.25"], "charges_e": ["Si +0.32"], "dipole_D": 0.09, "symmetry_number": 3}}, "reaction_enthalpy_at_298_K_kJ_mol": {"ωB97M-V": -223.4, "PW6B95-D3(BJ)": -189.3, "PBE0-D3(BJ)": -191.1, "r²SCAN-D4": -179.2, "CCSD(T)": -198.7, "range": "44.2 kJ/mol, 23% of their mean size", "signs": "agree"}, "of_which_zero_point_kJ_mol": 1.6, "reaction_entropy_at_298_K_J_mol_K": -14.4, "ωB97M-V_reaction_free_energy_at_1_bar_kJ_mol": {"100 °C": -217.7, "200 °C": -215.7, "300 °C": -213.5, "400 °C": -211.3}, "paths": [{"whole_spin": "triplet", "tries": 80, "path": "The lowest found. A lower one may exist.", "stages": [{"no_barrier": "On the potential the free reactants can fall together into the products' complex with no barrier. ωB97X-D3(BJ) single points at 19 places on that approach, from +7 to -236 kJ/mol over those molecules in their lowest spins, show none over 4 kJ/mol, though one between two of them wouldn't show, and that functional and basis tend to bind more than ωB97M-V does."}], "lowest_complexes_found": [{"what": "the products' complex", "enthalpy_over_the_free_reactants_at_298_K_kJ_mol": {"ωB97M-V": -234.6, "PW6B95-D3(BJ)": -202.9, "PBE0-D3(BJ)": -202.2, "r²SCAN-D4": -178.2, "range": "56.4 kJ/mol, 28% of their mean size", "signs": "agree"}, "entropy_at_298_K_J_mol_K": -176.3, "parting": ["W–Br 2.79 Å, order 0.31"], "forming": ["Si–Br 2.23 Å, order 1.07"], "charge_on_the_first_reactants_atoms_e": -0.15, "spin_on_them": 1.99}]}], "rates": {"no_saddle": "The methods enter only by the reaction's free energy, so their agreement says nothing of the rate's error.", "°C": [100, 200, 300, 400], "log10_rate_constant_cm3_per_molecule_and_s": {"hard spheres": [-9.7, -9.6, -9.6, -9.5]}, "ωB97M-V_log10_chance_per_collision": [0.0, 0.0, 0.0, 0.0], "ωB97M-V_limited_at_300_°C_by": "the reactants' meeting, so this is only a ceiling, and the need to line up can make the real rate far lower"}, "doubts": ["An open 5d shell has strong spin–orbit coupling, which is left out, and can move these energies by tens of kJ/mol."], "run_times": ["search over shapes, conformers and spins, with the learned potential OrbMol-v2, 4 runs (4 to 6 atoms): 13 to 18 s each on 4 vCPUs (AMD EPYC).", "ωB97X-D3(BJ) relaxations and vibrations, and single points in four functionals, in PySCF, 2 runs (5 to 6 atoms): 4,438 to 6,955 s each on 16 vCPUs (AMD EPYC).", "ωB97X-D3(BJ) relaxations and vibrations, and single points in four functionals, in PySCF (4 atoms): 217 s on 4 vCPUs (AMD EPYC).", "ωB97X-D3(BJ) relaxations and vibrations, and single points in four functionals, in PySCF (5 atoms): 165 s on 8 vCPUs (AMD EPYC).", "search for a reaction's path, with the learned potential OrbMol-v2 (10 atoms): 303 s on 16 vCPUs (AMD EPYC).", "ωB97X-D3(BJ) single points along a path, in PySCF (10 atoms): 7,060 s on 32 vCPUs (AMD EPYC).", "ωB97X-D3(BJ) relaxation of a complex, its vibrations, and single points in four functionals, in PySCF, 2 runs (10 atoms): 6,217 to 16,202 s each on 32 vCPUs (AMD EPYC).", "CCSD(T) in a triple-zeta basis, and MP2 in that and a quadruple-zeta one, in PySCF, 2 runs (5 to 6 atoms): 3,268 to 10,660 s each on 32 vCPUs (Intel Xeon).", "CCSD(T) in a triple-zeta basis, and MP2 in that and a quadruple-zeta one, in PySCF, 2 runs (4 to 5 atoms): 267 to 302 s each on 8 vCPUs (AMD EPYC)."]}